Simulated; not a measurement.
{"series": "S in elemental metals, between the sites", "what_changes": "the host", "about": "These values are gathered from the members' own records, and the series may have further members that aren't given here. A pair of members is compared in the methods that have both. The methods disagree on it if two put it in opposite orders, each by more than any stated margin, and it's otherwise too close to tell if one is within that margin. Signs are counted likewise. A percentage is null where the mean size is within the margin. Agreement between methods doesn't show that they're right.", "quantities": [{"quantity": "the static solution energy from the guest's element, in eV", "methods_and_checks": [{"for": ["Al", "Ti", "Cu", "Mo", "Ru", "Rh", "Pd", "Ta", "β-Ta", "W", "β-W", "Ir", "Pt"], "about": "The guest's element is taken as S₂ gas, which is not its standard state. Calculated in VASP, in an ideal crystal, at r²SCAN's structures, which began from learned potentials' searches. The other methods are single points. We found no sound measurement for this sort of guest and host, so these values are unchecked."}, {"for": ["Co", "fcc Co", "Ni"], "about": "The guest's element is taken as S₂ gas, which is not its standard state. Calculated in VASP, in an ideal crystal, at RPBE's structures, which began from learned potentials' searches. The other methods are single points. We found no sound measurement for this sort of guest and host, so these values are unchecked."}], "members": [{"member": "Al", "note": "Its own record lists a doubt.", "r²SCAN": 1.5, "r²SCAN+rVV10": 1.34, "PBEsol": 0.81, "RPBE": 1.36}, {"member": "Ti", "r²SCAN": -2.67, "r²SCAN+rVV10": -2.83, "PBEsol": -2.75, "RPBE": -2.1}, {"member": "Co", "RPBE": 2.0, "r²SCAN": 2.13, "PBEsol": 1.52}, {"member": "fcc Co", "RPBE": 1.39, "r²SCAN": 2.39, "PBEsol": 0.68}, {"member": "Ni", "RPBE": 1.4, "r²SCAN": 1.88, "PBEsol": 0.97}, {"member": "Cu", "r²SCAN": 2.08, "r²SCAN+rVV10": 2.09, "PBEsol": 1.9, "RPBE": 2.02}, {"member": "Mo", "r²SCAN": 3.35, "r²SCAN+rVV10": 3.25, "PBEsol": 2.9, "RPBE": 3.41}, {"member": "Ru", "note": "Its own record lists a doubt.", "r²SCAN": 3.37, "r²SCAN+rVV10": 3.3, "PBEsol": 3.13, "RPBE": 3.37}, {"member": "Rh", "r²SCAN": 1.28, "r²SCAN+rVV10": 1.23, "PBEsol": 1.19, "RPBE": 1.29}, {"member": "Pd", "note": "Its own record lists a doubt.", "r²SCAN": -0.48, "r²SCAN+rVV10": -0.58, "PBEsol": -0.56, "RPBE": -0.2}, {"member": "Ta", "r²SCAN": -1.04, "r²SCAN+rVV10": -1.21, "PBEsol": -0.97, "RPBE": -0.49}, {"member": "β-Ta", "r²SCAN": -1.23, "r²SCAN+rVV10": -1.41, "PBEsol": -1.46, "RPBE": -0.75}, {"member": "W", "r²SCAN": 5.49, "r²SCAN+rVV10": 5.4, "PBEsol": 4.86, "RPBE": 5.4}, {"member": "β-W", "r²SCAN": 3.4, "r²SCAN+rVV10": 3.25, "PBEsol": 2.77, "RPBE": 3.41}, {"member": "Ir", "note": "Its own record lists a doubt.", "r²SCAN": 4.44, "r²SCAN+rVV10": 4.37, "PBEsol": 4.21, "RPBE": 4.33}, {"member": "Pt", "note": "Its own record lists a doubt.", "r²SCAN": 1.83, "r²SCAN+rVV10": 1.81, "PBEsol": 1.93, "RPBE": 1.95}], "agreement": {"margin": 0.03, "all methods": {"on_each_member's_sign": {"agree": 16, "disagree": 0}, "on_each_pair's_order": {"agree": 105, "disagree": 14, "too_close_to_tell": 1}}, "PBEsol against r²SCAN": {"on_each_member's_sign": {"agree": 16, "disagree": 0}, "on_each_pair's_order": {"agree": 105, "disagree": 12, "too_close_to_tell": 3}, "mean_difference": -0.412, "mean_absolute_difference_as_percent_of_the_mean_size": 18.0, "mean_absolute_difference_in_changes_between_members_as_percent_of_their_mean_size": 19.4}, "RPBE against r²SCAN": {"on_each_member's_sign": {"agree": 16, "disagree": 0}, "on_each_pair's_order": {"agree": 110, "disagree": 4, "too_close_to_tell": 6}, "mean_difference": 0.00437, "mean_absolute_difference_as_percent_of_the_mean_size": 10.6, "mean_absolute_difference_in_changes_between_members_as_percent_of_their_mean_size": 16.7}, "r²SCAN+rVV10 against r²SCAN": {"on_each_member's_sign": {"agree": 13, "disagree": 0}, "on_each_pair's_order": {"agree": 75, "disagree": 0, "too_close_to_tell": 3}, "mean_difference": -0.101, "mean_absolute_difference_as_percent_of_the_mean_size": 4.1, "mean_absolute_difference_in_changes_between_members_as_percent_of_their_mean_size": 2.5}}}, {"quantity": "the static migration barrier in the easiest direction, in eV", "methods_and_checks": [{"for": ["Al", "Ti", "Cu", "Mo", "Ru", "Rh", "Pd", "Ta", "β-Ta", "W", "β-W", "Ir", "Pt"], "about": "Calculated in VASP, in an ideal crystal, at r²SCAN's structures, which began from learned potentials' searches. The other methods are single points. We found no sound measurement for this sort of guest and host, so these values are unchecked."}, {"for": ["Co", "fcc Co", "Ni"], "about": "Calculated in VASP, in an ideal crystal, at RPBE's structures, which began from learned potentials' searches. The other methods are single points. We found no sound measurement for this sort of guest and host, so these values are unchecked."}], "members": [{"member": "Al", "note": "With vacancies in equilibrium, r²SCAN has only about 10^-11 of the guests as interstitials at 400 °C. Its own record lists a doubt.", "r²SCAN": 0.44, "r²SCAN+rVV10": 0.43, "PBEsol": 0.39, "RPBE": 0.45}, {"member": "Ti", "r²SCAN": 1.18, "r²SCAN+rVV10": 1.17, "PBEsol": 0.98, "RPBE": 1.13}, {"member": "Co", "note": "With vacancies in equilibrium, RPBE has only about 10^-14 of the guests as interstitials at 400 °C.", "RPBE": 0.5, "r²SCAN": 0.45, "PBEsol": 0.54}, {"member": "fcc Co", "note": "With vacancies in equilibrium, RPBE has only about 10^-10 of the guests as interstitials at 400 °C.", "RPBE": 1.3, "r²SCAN": 1.05, "PBEsol": 1.41}, {"member": "Ni", "note": "With vacancies in equilibrium, RPBE has only about 10^-12 of the guests as interstitials at 400 °C.", "RPBE": 1.09, "r²SCAN": 1.06, "PBEsol": 1.17}, {"member": "Cu", "note": "With vacancies in equilibrium, r²SCAN has only about 10^-16 of the guests as interstitials at 400 °C. Its own record lists a doubt.", "r²SCAN": 0.63, "r²SCAN+rVV10": 0.64, "PBEsol": 0.63, "RPBE": 0.54}, {"member": "Mo", "note": "With vacancies in equilibrium, r²SCAN has only about 10^-21 of the guests as interstitials at 400 °C. Its own record lists a doubt.", "r²SCAN": 0.26, "r²SCAN+rVV10": 0.26, "PBEsol": 0.25, "RPBE": 0.23}, {"member": "Ru", "note": "With vacancies in equilibrium, r²SCAN has only about 10^-18 of the guests as interstitials at 400 °C. Its own record lists a doubt.", "r²SCAN": 0.9, "r²SCAN+rVV10": 0.92, "PBEsol": 0.97, "RPBE": 0.88}, {"member": "Rh", "note": "With vacancies in equilibrium, r²SCAN has only about 10^-9 of the guests as interstitials at 400 °C. Its own record lists a doubt.", "r²SCAN": 1.84, "r²SCAN+rVV10": 1.88, "PBEsol": 1.99, "RPBE": 1.78}, {"member": "Pd", "note": "With vacancies in equilibrium, r²SCAN has only about 10^-3 of the guests as interstitials at 400 °C. Its own record lists a doubt.", "r²SCAN": 1.1, "r²SCAN+rVV10": 1.13, "PBEsol": 1.27, "RPBE": 1.03}, {"member": "Ta", "r²SCAN": 1.2, "r²SCAN+rVV10": 1.21, "PBEsol": 1.21, "RPBE": 1.13}, {"member": "β-Ta", "r²SCAN": 1.05, "r²SCAN+rVV10": 1.07, "PBEsol": 1.03, "RPBE": 0.97}, {"member": "W", "note": "With vacancies in equilibrium, r²SCAN has only about 10^-27 of the guests as interstitials at 400 °C. Its own record lists a doubt.", "r²SCAN": 0.21, "r²SCAN+rVV10": 0.22, "PBEsol": 0.26, "RPBE": 0.19}, {"member": "β-W", "note": "With vacancies in equilibrium, r²SCAN has only about 10^-15 of the guests as interstitials at 400 °C.", "r²SCAN": 0.87, "r²SCAN+rVV10": 0.88, "PBEsol": 0.87, "RPBE": 0.86}, {"member": "Ir", "note": "With vacancies in equilibrium, r²SCAN has only about 10^-21 of the guests as interstitials at 400 °C. Its own record lists a doubt.", "r²SCAN": 1.88, "r²SCAN+rVV10": 1.91, "PBEsol": 1.99, "RPBE": 1.83}, {"member": "Pt", "note": "With vacancies in equilibrium, r²SCAN has only about 10^-11 of the guests as interstitials at 400 °C. Its own record lists a doubt.", "r²SCAN": 0.96, "r²SCAN+rVV10": 0.96, "PBEsol": 0.9, "RPBE": 0.85}], "agreement": {"margin": 0.03, "all methods": {"on_each_member's_sign": {"agree": 16, "disagree": 0}, "on_each_pair's_order": {"agree": 101, "disagree": 9, "too_close_to_tell": 10}}, "PBEsol against r²SCAN": {"on_each_member's_sign": {"agree": 16, "disagree": 0}, "on_each_pair's_order": {"agree": 102, "disagree": 8, "too_close_to_tell": 10}, "mean_difference": 0.0487, "mean_absolute_difference_as_percent_of_the_mean_size": 9.7, "mean_absolute_difference_in_changes_between_members_as_percent_of_their_mean_size": 25.0}, "RPBE against r²SCAN": {"on_each_member's_sign": {"agree": 16, "disagree": 0}, "on_each_pair's_order": {"agree": 108, "disagree": 4, "too_close_to_tell": 8}, "mean_difference": -0.02, "mean_absolute_difference_as_percent_of_the_mean_size": 6.6, "mean_absolute_difference_in_changes_between_members_as_percent_of_their_mean_size": 15.1}, "r²SCAN+rVV10 against r²SCAN": {"on_each_member's_sign": {"agree": 13, "disagree": 0}, "on_each_pair's_order": {"agree": 75, "disagree": 0, "too_close_to_tell": 3}, "mean_difference": 0.0123, "mean_absolute_difference_as_percent_of_the_mean_size": 1.6, "mean_absolute_difference_in_changes_between_members_as_percent_of_their_mean_size": 3.0}}}, {"quantity": "log₁₀ of a lone interstitial's diffusivity in m²/s, in the fastest direction at 400 °C, by transition-state theory with the guest's own vibrations", "methods_and_checks": [{"for": ["Al", "Ti", "Cu", "Mo", "Ru", "Rh", "Pd", "Ta", "β-Ta", "W", "β-W", "Ir", "Pt"], "about": "Calculated in VASP, in an ideal crystal, at r²SCAN's structures, which began from learned potentials' searches. The other methods are single points. We found no sound measurement for this sort of guest and host, so these values are unchecked."}, {"for": ["Co", "fcc Co", "Ni"], "about": "Calculated in VASP, in an ideal crystal, at RPBE's structures, which began from learned potentials' searches. The other methods are single points. We found no sound measurement for this sort of guest and host, so these values are unchecked."}], "members": [{"member": "Al", "note": "With vacancies in equilibrium, r²SCAN has only about 10^-11 of the guests as interstitials at 400 °C. Its own record lists a doubt.", "r²SCAN": -9.6, "r²SCAN+rVV10": -9.6, "PBEsol": -9.3, "RPBE": -9.6}, {"member": "Ti", "r²SCAN": -14.6, "r²SCAN+rVV10": -14.6, "PBEsol": -13.1, "RPBE": -14.2}, {"member": "Co", "note": "With vacancies in equilibrium, RPBE has only about 10^-14 of the guests as interstitials at 400 °C.", "RPBE": -10.1, "r²SCAN": -9.7, "PBEsol": -10.4}, {"member": "fcc Co", "note": "With vacancies in equilibrium, RPBE has only about 10^-10 of the guests as interstitials at 400 °C.", "RPBE": -15.2, "r²SCAN": -13.4, "PBEsol": -16.1}, {"member": "Ni", "note": "With vacancies in equilibrium, RPBE has only about 10^-12 of the guests as interstitials at 400 °C.", "RPBE": -13.5, "r²SCAN": -13.4, "PBEsol": -14.1}, {"member": "Cu", "note": "With vacancies in equilibrium, r²SCAN has only about 10^-16 of the guests as interstitials at 400 °C. Its own record lists a doubt.", "r²SCAN": -10.8, "r²SCAN+rVV10": -10.9, "PBEsol": -10.8, "RPBE": -10.2}, {"member": "Mo", "note": "With vacancies in equilibrium, r²SCAN has only about 10^-21 of the guests as interstitials at 400 °C. Its own record lists a doubt.", "r²SCAN": -9.3, "r²SCAN+rVV10": -9.4, "PBEsol": -9.2, "RPBE": -9.1}, {"member": "Ru", "note": "With vacancies in equilibrium, r²SCAN has only about 10^-18 of the guests as interstitials at 400 °C. Its own record lists a doubt.", "r²SCAN": -12.9, "r²SCAN+rVV10": -13.1, "PBEsol": -13.5, "RPBE": -12.7}, {"member": "Rh", "note": "With vacancies in equilibrium, r²SCAN has only about 10^-9 of the guests as interstitials at 400 °C. Its own record lists a doubt.", "r²SCAN": -19.9, "r²SCAN+rVV10": -20.2, "PBEsol": -21.1, "RPBE": -19.5}, {"member": "Pd", "note": "With vacancies in equilibrium, r²SCAN has only about 10^-3 of the guests as interstitials at 400 °C. Its own record lists a doubt.", "r²SCAN": -14.4, "r²SCAN+rVV10": -14.6, "PBEsol": -15.6, "RPBE": -13.8}, {"member": "Ta", "r²SCAN": -15.7, "r²SCAN+rVV10": -15.8, "PBEsol": -15.7, "RPBE": -15.1}, {"member": "β-Ta", "r²SCAN": -14.1, "r²SCAN+rVV10": -14.3, "PBEsol": -14.0, "RPBE": -13.4}, {"member": "W", "note": "With vacancies in equilibrium, r²SCAN has only about 10^-27 of the guests as interstitials at 400 °C. Its own record lists a doubt.", "r²SCAN": -8.6, "r²SCAN+rVV10": -8.7, "PBEsol": -9.0, "RPBE": -8.5}, {"member": "β-W", "note": "With vacancies in equilibrium, r²SCAN has only about 10^-15 of the guests as interstitials at 400 °C.", "r²SCAN": -12.5, "r²SCAN+rVV10": -12.6, "PBEsol": -12.4, "RPBE": -12.4}, {"member": "Ir", "note": "With vacancies in equilibrium, r²SCAN has only about 10^-21 of the guests as interstitials at 400 °C. Its own record lists a doubt.", "r²SCAN": -20.3, "r²SCAN+rVV10": -20.5, "PBEsol": -21.1, "RPBE": -19.9}, {"member": "Pt", "note": "With vacancies in equilibrium, r²SCAN has only about 10^-11 of the guests as interstitials at 400 °C. Its own record lists a doubt.", "r²SCAN": -13.5, "r²SCAN+rVV10": -13.5, "PBEsol": -13.1, "RPBE": -12.7}], "agreement": {"margin": 0.3, "all methods": {"on_each_member's_sign": {"agree": 16, "disagree": 0}, "on_each_pair's_order": {"agree": 95, "disagree": 9, "too_close_to_tell": 16}}, "PBEsol against r²SCAN": {"on_each_member's_sign": {"agree": 16, "disagree": 0}, "on_each_pair's_order": {"agree": 99, "disagree": 8, "too_close_to_tell": 13}, "mean_difference": -0.363, "mean_absolute_difference_as_percent_of_the_mean_size": 5.1, "mean_absolute_difference_in_changes_between_members_as_percent_of_their_mean_size": 26.2}, "RPBE against r²SCAN": {"on_each_member's_sign": {"agree": 16, "disagree": 0}, "on_each_pair's_order": {"agree": 103, "disagree": 3, "too_close_to_tell": 14}, "mean_difference": 0.175, "mean_absolute_difference_as_percent_of_the_mean_size": 3.5, "mean_absolute_difference_in_changes_between_members_as_percent_of_their_mean_size": 15.7}, "r²SCAN+rVV10 against r²SCAN": {"on_each_member's_sign": {"agree": 13, "disagree": 0}, "on_each_pair's_order": {"agree": 73, "disagree": 0, "too_close_to_tell": 5}, "mean_difference": -0.123, "mean_absolute_difference_as_percent_of_the_mean_size": 0.9, "mean_absolute_difference_in_changes_between_members_as_percent_of_their_mean_size": 2.5}}}]}